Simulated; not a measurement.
{"property": "how strain changes a point defect's energies", "host": "zircon-type ZrSiO4", "formula": "ZrSiO4", "defect": "a vacancy of O", "symbol": "v_O", "method": "Plane-wave PAW DFT, in a supercell of 180 sites with one k-point away from Γ, Gaussian smearing of 0.01 eV and no symmetry, at 0 K and without vibrations, dispersion or spin–orbit coupling. Each charge starts from its own lowest site, structure and spin, which a search of many sites, rebonded shapes and random moves had found in r²SCAN and HSE06, without strain and with an older build. HSE06 relaxed the atoms to 0.005 eV/Å without strain, and to 0.01 at each strain of the series. DD-r²SCAN and r²SCAN each moved the atoms again, without strain. Each method has its own lattice and elastic constants, and its cutoff's middle is 510 eV in HSE06, 570 eV in DD-r²SCAN and 570 eV in r²SCAN. DD-r²SCAN is a dielectric-dependent global hybrid on r²SCAN, whose 25.7% of exact exchange is the inverse of r²SCAN's optical permittivity. Each relaxed cell was searched for lower electronic states, with an open shell's net spin held. A strained one starts from the unstrained structure and magnetic order, so another form may come lower under strain. Dipoles come from the stress less the perfect supercell's, averaged over the defect's own symmetry. Charged formation energies have Kumagai and Oba's correction, with r²SCAN's static permittivity and its slope in the strain. Their dipoles take the band edge's own slope, in place of the program's estimated offset.", "known_error": "Against measurements, and as a share of their mean size, HSE06 missed the volumes of 12 dopants in Si, Ge, GaAs and diamond by 20% on average, the pressure shifts of 16 levels in Si, Ge, GaAs and InP by 19%, and the traceless dipoles of 6 defects in Si and diamond by 26%, with every clear sign right. Most of those levels' shifts are largely the band's own. No other host was checked, and so no oxide or nitride.", "definitions": "Strain and stress are positive in tension. The conventional cell's a lies along x and its b in the plane of x and y, and tensors are listed as xx, yy, zz, yz, xz and xy. The elastic dipole is minus the formation energy's slope in the strain, with the atoms' chemical potentials fixed. The relaxation volume is that energy's slope in the pressure, where 1 Å³ is 6.24 meV/GPa. It's the crystal's change of volume at a fixed number of sites. An atom's listed neighbours are only its nearest, and may leave out bonds that are over about a tenth longer. So these volumes and the series leave out the new site that a vacancy's atom may take elsewhere, which its formation volume and enthalpy would include. A charged defect's values depend on where its electrons go, and have the Fermi level tied to the valence band's top unless they name the conduction band. Where a strain splits either edge, dipoles and slopes take its mean, while the series takes the highest valence state and the lowest conduction one. Under biaxial strain the crystal is a film on the named plane with a free face, and under uniaxial stress a bar along the named direction with free sides, both by linear elasticity. Slopes are for the printed orientation under each equivalent plane or direction. The series takes at each sign the one that lowers the energy most, as if the defect could turn. Each charge is oriented and turned by itself, so the difference of two charges' printed slopes needn't be a level's. The values hold only for the printed form and its copies under the host's symmetry. Any form on an unlike site or along an unlike bond wasn't strained, though it can lie close in energy and have slopes of the other sign.", "notes": ["By the search it can also take the charge -2, at which it wasn't strained.", "All the methods share a supercell and k-point that needn't have the host's symmetry. Where an unpaired electron has nearly equal orbitals to choose from, that can pick one or turn the dipole."], "host_crystal": {"space_group": "I4_1/amd", "a_b_c_Å": {"HSE06": [6.616, 6.616, 5.966], "DD-r²SCAN": [6.585, 6.585, 5.952], "r²SCAN": [6.623, 6.623, 5.988]}, "volume_per_atom_Å3": {"HSE06": 10.88, "DD-r²SCAN": 10.75, "r²SCAN": 10.94}, "bulk_modulus_GPa": {"HSE06": 223, "DD-r²SCAN": 238, "r²SCAN": 223}, "elastic_constants_in_HSE06_GPa": {"C11": 415, "C12": 65, "C13": 156, "C33": 491, "C44": 111, "C66": 50}, "band_gap_eV": {"HSE06": 6.49, "DD-r²SCAN": 7.79, "r²SCAN": 5.24}, "gap_under_pressure_meV_per_GPa": {"HSE06": 27.5, "DD-r²SCAN": 26.8, "r²SCAN": 27.6}, "dipole_to_add_per_unit_charge_for_the_conduction_band_in_HSE06_eV": [6.3, 6.3, 5.6, 0.0, 0.0, 0.0]}, "states": [{"charge": 2, "net_spin_μB": 0, "structure_in_HSE06": {"point_group_within_0.1_Å": "m", "in_words": "A site of O, which in the perfect crystal has 3 neighbours at a mean 2.01 Å, is empty, with 2 Zr at 2.33 to 2.41 Å and 1 Si at 2.49 Å from its middle. The host's other largest moves are Si by 0.88 Å and O by 0.77 Å.", "nearest_atoms_Å": ["Zr 0.00 -2.29 -0.41", "Zr 0.00 1.33 -2.01", "Si 0.00 1.93 1.57", "O 0.00 3.04 2.92"]}, "elastic_dipole_eV": {"HSE06": [-5.0, 11.5, 3.7, -2.8, 0.0, 0.0], "DD-r²SCAN": [-4.8, 11.8, 2.8, -3.2, 0.0, 0.0], "r²SCAN": [-4.5, 10.9, 2.6, -2.9, 0.0, 0.0]}, "relaxation_volume_Å3": {"HSE06": 2.4, "DD-r²SCAN": 2.3, "r²SCAN": 2.2}, "relaxation_volume_with_the_Fermi_level_at_the_conduction_band_Å3": {"HSE06": 11.2, "DD-r²SCAN": 10.9, "r²SCAN": 11.0}, "slopes_of_the_formation_energy": {"meV_per_%_of_biaxial_strain": {"(0 0 1)": {"HSE06": -41, "DD-r²SCAN": -53, "r²SCAN": -47}}, "meV_per_%_of_strain_under_uniaxial_stress": {"[1 0 0]": {"HSE06": 67, "DD-r²SCAN": 62, "r²SCAN": 58}, "[0 1 0]": {"HSE06": -106, "DD-r²SCAN": -112, "r²SCAN": -103}}}}, {"charge": 0, "net_spin_μB": 0, "structure_in_HSE06": {"point_group_within_0.1_Å": "m", "in_words": "A site of O, which in the perfect crystal has 3 neighbours at a mean 2.01 Å, is empty, with 1 Si at 1.40 Å, 1 Zr at 2.14 Å and 1 Zr at 2.29 Å from its middle.", "nearest_atoms_Å": ["Si 0.00 1.01 0.96", "Zr 0.00 -2.10 -0.40", "Zr 0.00 1.26 -1.92"]}, "elastic_dipole_eV": {"HSE06": [-3.6, -4.4, -6.4, -2.2, 0.0, 0.0], "DD-r²SCAN": [-3.5, -4.8, -6.6, -2.4, 0.0, 0.0], "r²SCAN": [-3.3, -4.4, -6.2, -2.3, 0.0, 0.0]}, "relaxation_volume_Å3": {"HSE06": -3.2, "DD-r²SCAN": -3.1, "r²SCAN": -3.1}, "slopes_of_the_formation_energy": {"meV_per_%_of_biaxial_strain": {"(0 0 1)": {"HSE06": 39, "DD-r²SCAN": 41, "r²SCAN": 37}}, "meV_per_%_of_strain_under_uniaxial_stress": {"[1 0 0]": {"HSE06": 15, "DD-r²SCAN": 13, "r²SCAN": 12}, "[0 1 0]": {"HSE06": 23, "DD-r²SCAN": 26, "r²SCAN": 23}}}}, {"charge": -1, "net_spin_μB": 1, "structure_in_HSE06": {"point_group_within_0.04_Å": "m", "in_words": "A site of O, which in the perfect crystal has 3 neighbours at a mean 2.01 Å, is empty, with 1 Si at 1.37 Å, 1 Zr at 2.00 Å and 1 Zr at 2.27 Å from its middle. The largest moments, in μB, are 0.69 on Zr.", "nearest_atoms_Å": ["Si 0.00 0.99 0.95", "Zr 0.00 -1.97 -0.38", "Zr 0.00 1.24 -1.91"]}, "elastic_dipole_eV": {"HSE06": [3.5, -2.3, -0.4, -3.1, 0.0, 0.0], "DD-r²SCAN": [3.8, -2.2, 0.3, -3.4, 0.0, 0.0], "r²SCAN": [3.4, -3.1, -1.0, -2.9, 0.0, 0.0]}, "relaxation_volume_Å3": {"HSE06": 0.3, "DD-r²SCAN": 0.5, "r²SCAN": -0.1}, "relaxation_volume_with_the_Fermi_level_at_the_conduction_band_Å3": {"HSE06": -4.1, "DD-r²SCAN": -3.8, "r²SCAN": -4.5}, "slopes_of_the_formation_energy": {"meV_per_%_of_biaxial_strain": {"(0 0 1)": {"HSE06": -14, "DD-r²SCAN": -14, "r²SCAN": -9}}, "meV_per_%_of_strain_under_uniaxial_stress": {"[1 0 0]": {"HSE06": -37, "DD-r²SCAN": -38, "r²SCAN": -38}, "[0 1 0]": {"HSE06": 23, "DD-r²SCAN": 25, "r²SCAN": 30}}}}], "levels": [{"transition": "(+2/0)", "above_the_valence_band_eV": {"HSE06": 3.37, "DD-r²SCAN": 4.02, "r²SCAN": 2.47}, "growth_of_its_distance_from_the_valence_band_meV_per_GPa": {"HSE06": -17, "DD-r²SCAN": -17, "r²SCAN": -17}, "growth_of_its_distance_from_the_conduction_band_meV_per_GPa": {"HSE06": 45, "DD-r²SCAN": 44, "r²SCAN": 44}}, {"transition": "(0/-1)", "above_the_valence_band_eV": {"HSE06": 5.92, "DD-r²SCAN": 6.62, "r²SCAN": 5.04}, "growth_of_its_distance_from_the_valence_band_meV_per_GPa": {"HSE06": 22, "DD-r²SCAN": 22, "r²SCAN": 19}, "growth_of_its_distance_from_the_conduction_band_meV_per_GPa": {"HSE06": 6, "DD-r²SCAN": 4, "r²SCAN": 9}}], "agreement_of_the_methods": "Each of the defect's volumes and slopes has 3 methods. Of the 17 that aren't close to zero, they agree on every sign, and their range is a median 13% of the largest size. They agree on the order of the charges' volumes.", "series_in_HSE06": {"hydrostatic_pressure": {"volume_change_%": [-1.5, 0.0, 1.5], "pressure_GPa": [3.49, 0.0, -3.21], "band_gap_eV": [6.585, 6.493, 6.4], "charge_+2": {"change_in_formation_energy_meV": [44, 0, -55], "the_same_at_the_conduction_band_meV": [227, 0, -242], "mean_distance_from_an_empty_site_of_O_to_its_neighbours_Å": [2.386, 2.409, 2.432]}, "charge_0": {"change_in_formation_energy_meV": [-74, 0, 61], "mean_distance_from_an_empty_site_of_O_to_its_neighbours_Å": [1.922, 1.942, 1.962]}, "charge_-1": {"change_in_formation_energy_meV": [-4, 0, -14], "mean_distance_from_an_empty_site_of_O_to_its_neighbours_Å": [1.859, 1.881, 1.903]}, "(+2/0)_above_the_valence_band_eV": [3.312, 3.371, 3.429], "(0/-1)_above_the_valence_band_eV": [5.986, 5.916, 5.842]}, "biaxial_strain_on_(0 0 1)": {"strain_%": [-2.0, -1.0, 0.0, 1.0, 2.0], "stress_GPa": [-8.5, -4.03, 0.0, 3.61, 6.8], "volume_change_per_unit_strain": 1.37, "band_gap_eV": [6.677, 6.583, 6.493, 6.401, 6.307], "rise_of_the_valence_top_beyond_its_mean_slope_meV": [0, 2, 0, 2, 7], "charge_+2": {"change_in_formation_energy_meV": [58, 42, 0, -43, -90], "the_same_at_the_conduction_band_meV": [425, 222, 0, -228, -462], "mean_distance_from_an_empty_site_of_O_to_its_neighbours_Å": [2.372, 2.391, 2.409, 2.425, 2.441]}, "charge_0": {"change_in_formation_energy_meV": [-122, -50, 0, 29, 40], "mean_distance_from_an_empty_site_of_O_to_its_neighbours_Å": [1.909, 1.925, 1.942, 1.959, 1.976]}, "charge_-1": {"change_in_formation_energy_meV": [-24, -1, 0, -26, -73], "mean_distance_from_an_empty_site_of_O_to_its_neighbours_Å": [1.845, 1.863, 1.881, 1.899, 1.918]}, "(+2/0)_above_the_valence_band_eV": [3.281, 3.325, 3.371, 3.407, 3.435], "(0/-1)_above_the_valence_band_eV": [6.014, 5.965, 5.916, 5.861, 5.803]}, "uniaxial_stress_along_[1 0 0]_unless_another_is_named": {"strain_%": [-1.0, 0.0, 1.0], "stress_GPa": [-3.79, 0.0, 3.49], "volume_change_per_unit_strain": 0.65, "band_gap_eV": [6.536, 6.493, 6.449], "charge_+2": {"direction": ["[1 0 0]", null, "[0 1 0]"], "change_in_formation_energy_meV": [-67, 0, -114], "the_same_at_the_conduction_band_meV": [18, 0, -202], "mean_distance_from_an_empty_site_of_O_to_its_neighbours_Å": [2.418, 2.409, 2.434]}, "charge_0": {"direction": ["[0 1 0]", null, "[1 0 0]"], "change_in_formation_energy_meV": [-30, 0, 13], "mean_distance_from_an_empty_site_of_O_to_its_neighbours_Å": [1.924, 1.942, 1.939]}, "charge_-1": {"direction": ["[0 1 0]", null, "[1 0 0]"], "change_in_formation_energy_meV": [-31, 0, -39], "mean_distance_from_an_empty_site_of_O_to_its_neighbours_Å": [1.862, 1.881, 1.879]}, "(+2/0)_above_the_valence_band_eV": [3.39, 3.371, 3.434], "(0/-1)_above_the_valence_band_eV": [5.914, 5.916, 5.864]}}, "run_times": ["HSE06 relaxation and search for lower states of the perfect supercell, in the DFT code (180 atoms): 40 s on one H100.", "HSE06 relaxation and search for lower states, in the DFT code, 3 runs (179 atoms): 34 to 38 s each on one H200.", "HSE06 relaxations and searches for lower states under strain of the perfect supercell, in the DFT code, 4 runs (180 atoms): 57 to 122 s each on one H200.", "HSE06 relaxations and searches for lower states under strain, in the DFT code, 3 runs (179 atoms): 222 to 278 s each on one H200.", "DD-r²SCAN relaxation and search for lower states of the perfect supercell, in the DFT code (180 atoms): 60 s on one H100.", "DD-r²SCAN relaxation and search for lower states, in the DFT code, 3 runs (179 atoms): 55 to 67 s each on one H200.", "r²SCAN relaxation and search for lower states of the perfect supercell, in the DFT code (180 atoms): 416 s on 8 vCPUs (AMD EPYC).", "r²SCAN relaxation and search for lower states, in the DFT code, 3 runs (179 atoms): 277 to 415 s each on 8 vCPUs (AMD EPYC)."]}